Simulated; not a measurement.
{"formula": "PtTi3Te6", "space_group": "R-3", "property": "Bader charges", "method": {"name": "r²SCAN, with Bader's analysis of the density", "program": "our DFT code", "known_error": "In our tests on over 100 crystals, our DFT code's and VASP's mean charges of an element differed by 0.01 e in the median, and by about 0.3 e at most, in perchlorates, where our DFT code's match a calculation with all the electrons."}, "notes": ["A Bader charge is not an oxidation state: in a salt it's usually smaller, and in an alloy it also counts how the atoms share the space.", "Our own script averages the atoms' charges, and gives any maximum of the density on a bond between two like atoms of a non-metal or metalloid to those atoms.", "Electrons between the atoms, as in an electride, count as an atom's unless the density has a maximum there.", "The values leave out spin–orbit coupling."], "values": {"mean_charges_e": {"Pt": -0.38, "Ti": 1.44, "Te": -0.66}, "mean_basin_volumes_Å3": {"Pt": 21.0, "Ti": 11.2, "Te": 32.7}}, "structure": {"cell": {"a": 6.683, "c": 19.469}, "sites": [["Pt", "3a", 0, 0, 0], ["Ti", "3b", 0, 0, 0.5], ["Ti", "6c", 0, 0, 0.1633], ["Te", "18f", 0.0015, 0.3432, 0.919]], "relaxed_in": "r²SCAN", "starting_structure": "a guess, made by putting other elements into a known structure and scaling its cell"}, "ground_state": {"method": "r²SCAN", "program": "our DFT code", "energy_above_hull_meV_per_atom": 104, "magnetic_order": "none"}, "run_times": {"this_property": ["Our DFT code, r²SCAN single point with Bader charges (10 atoms, 432 k-points): 13 s on 16 vCPUs (AMD EPYC)."]}}